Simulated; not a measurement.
{"series": "Wet etching by water, helped by NH₃, with 3 further water molecules: Ga(OH)₂(H₂O) bound to an element of group V", "what_changes": "the group that leaves", "about": "These values are gathered from the members' own records, and the series may have further members that aren't given here. A pair of members is compared in the methods that have both. The methods disagree on it if two put it in opposite orders, each by more than any stated margin, and it's otherwise too close to tell if one is within that margin. Signs are counted likewise. A percentage is null where the mean size is within the margin. Agreement between methods doesn't show that they're right.", "quantities": [{"quantity": "the free-energy barrier at 25 °C, in kJ/mol, as the largest rise from the separate reactants, their complex or an intermediate", "methods_and_checks": ["Each cluster is a free molecule, whose name gives the bond that breaks after a dash, or as atoms 1 and 2 of its SMILES, and one step's rate isn't a film's etch rate. The functionals' values are def2-TZVPD single points by PySCF 2.15.1, in SMD water unless another continuum is named, on B3LYP-D4's structures, which a learned potential proposed, and with B3LYP-D4's vibrations. Any CCSD(T) is Psi4 1.11's DLPNO, with MP2's correction to the basis limit and ωB97M-V's solvation. The separate reactants are the cluster alone, and the etchant with its waters, each at 1 mol/L but for water, which is pure. Every method's barrier is along the path whose top is the lowest found by ωB97M-V, though it may start from a minimum beside that path, and every method's highest free energy is on that same path, which needn't be the lowest by the other methods. These calculations missed their check against measurements. ωB97M-V's barriers are 13 kJ/mol (17%) off on average for molecules in water, and order 49 of 53 clearly different pairs rightly, but its differences are about as far off as the measured ones are large. Against films' etch rates it's 27 kJ/mol (30%) off for Si, Ge and their compounds, and 44 (54%) too low for metals' oxides. It orders only 24 of 35 clear pairs of films rightly, and wrongly makes nitride faster than silica in dilute HF, and Ge slower than Si in H₂O₂.", "A metal starts with at most four neighbours here, fewer than it has in many solids, and so may react far more easily than its film. Its levels include its uptake of water, which is taken to be fast, so they aren't like for like with a nonmetal's. It can take up only the case's own few waters, which it shares with any second metal, so it may still have too few.", "Water's own path also runs in such a bath, so a barrier above water's doesn't mean that this etchant slows the step."], "members": [{"member": "Ga(OH)₂(H₂O)–PH₂", "note": "Hydrolysis.", "ωB97M-V": 79.5, "PBE0-D3(BJ)": 74.1, "r²SCAN-D4": 71.4, "LC-ωPBE-D3(BJ)": 66.5, "ωB97M-V in C-PCM": 90.3}, {"member": "Ga(OH)₂(H₂O)–AsH₂", "note": "Hydrolysis. Its record lists a doubt.", "ωB97M-V": 90.2, "PBE0-D3(BJ)": 84.8, "r²SCAN-D4": 81.6, "LC-ωPBE-D3(BJ)": 77.0, "ωB97M-V in C-PCM": 109.5}], "agreement": {"margin": 4.0, "all methods": {"on_each_member's_sign": {"agree": 2, "disagree": 0}, "on_each_pair's_order": {"agree": 1, "disagree": 0}}, "PBE0-D3(BJ) against ωB97M-V": {"on_each_member's_sign": {"agree": 2, "disagree": 0}, "on_each_pair's_order": {"agree": 1, "disagree": 0}, "mean_difference": -5.4, "mean_absolute_difference_as_percent_of_the_mean_size": 6.4, "mean_absolute_difference_in_changes_between_members_as_percent_of_their_mean_size": 0.0}, "r²SCAN-D4 against ωB97M-V": {"on_each_member's_sign": {"agree": 2, "disagree": 0}, "on_each_pair's_order": {"agree": 1, "disagree": 0}, "mean_difference": -8.35, "mean_absolute_difference_as_percent_of_the_mean_size": 9.8, "mean_absolute_difference_in_changes_between_members_as_percent_of_their_mean_size": 4.7}, "LC-ωPBE-D3(BJ) against ωB97M-V": {"on_each_member's_sign": {"agree": 2, "disagree": 0}, "on_each_pair's_order": {"agree": 1, "disagree": 0}, "mean_difference": -13.1, "mean_absolute_difference_as_percent_of_the_mean_size": 15.4, "mean_absolute_difference_in_changes_between_members_as_percent_of_their_mean_size": 1.9}, "ωB97M-V in C-PCM against ωB97M-V": {"on_each_member's_sign": {"agree": 2, "disagree": 0}, "on_each_pair's_order": {"agree": 1, "disagree": 0}, "mean_difference": 15.0, "mean_absolute_difference_as_percent_of_the_mean_size": 17.7, "mean_absolute_difference_in_changes_between_members_as_percent_of_their_mean_size": 79.4}}}, {"quantity": "the path's highest free energy above the separate reactants at 25 °C, in kJ/mol", "methods_and_checks": ["Each cluster is a free molecule, whose name gives the bond that breaks after a dash, or as atoms 1 and 2 of its SMILES, and one step's rate isn't a film's etch rate. The functionals' values are def2-TZVPD single points by PySCF 2.15.1, in SMD water unless another continuum is named, on B3LYP-D4's structures, which a learned potential proposed, and with B3LYP-D4's vibrations. Any CCSD(T) is Psi4 1.11's DLPNO, with MP2's correction to the basis limit and ωB97M-V's solvation. The separate reactants are the cluster alone, and the etchant with its waters, each at 1 mol/L but for water, which is pure. Every method's barrier is along the path whose top is the lowest found by ωB97M-V, though it may start from a minimum beside that path, and every method's highest free energy is on that same path, which needn't be the lowest by the other methods. These calculations missed their check against measurements. ωB97M-V's barriers are 13 kJ/mol (17%) off on average for molecules in water, and order 49 of 53 clearly different pairs rightly, but its differences are about as far off as the measured ones are large. Against films' etch rates it's 27 kJ/mol (30%) off for Si, Ge and their compounds, and 44 (54%) too low for metals' oxides. It orders only 24 of 35 clear pairs of films rightly, and wrongly makes nitride faster than silica in dilute HF, and Ge slower than Si in H₂O₂.", "A metal starts with at most four neighbours here, fewer than it has in many solids, and so may react far more easily than its film. Its levels include its uptake of water, which is taken to be fast, so they aren't like for like with a nonmetal's. It can take up only the case's own few waters, which it shares with any second metal, so it may still have too few.", "Water's own path also runs in such a bath, so a barrier above water's doesn't mean that this etchant slows the step."], "members": [{"member": "Ga(OH)₂(H₂O)–PH₂", "ωB97M-V": 57.5, "PBE0-D3(BJ)": 41.6, "r²SCAN-D4": 35.5, "LC-ωPBE-D3(BJ)": 41.9, "ωB97M-V in C-PCM": 54.1}, {"member": "Ga(OH)₂(H₂O)–AsH₂", "ωB97M-V": 67.4, "PBE0-D3(BJ)": 54.0, "r²SCAN-D4": 50.7, "LC-ωPBE-D3(BJ)": 50.1, "ωB97M-V in C-PCM": 77.5}], "agreement": {"margin": 4.0, "all methods": {"on_each_member's_sign": {"agree": 2, "disagree": 0}, "on_each_pair's_order": {"agree": 1, "disagree": 0}}, "PBE0-D3(BJ) against ωB97M-V": {"on_each_member's_sign": {"agree": 2, "disagree": 0}, "on_each_pair's_order": {"agree": 1, "disagree": 0}, "mean_difference": -14.7, "mean_absolute_difference_as_percent_of_the_mean_size": 23.5, "mean_absolute_difference_in_changes_between_members_as_percent_of_their_mean_size": 25.3}, "r²SCAN-D4 against ωB97M-V": {"on_each_member's_sign": {"agree": 2, "disagree": 0}, "on_each_pair's_order": {"agree": 1, "disagree": 0}, "mean_difference": -19.4, "mean_absolute_difference_as_percent_of_the_mean_size": 31.0, "mean_absolute_difference_in_changes_between_members_as_percent_of_their_mean_size": 53.5}, "LC-ωPBE-D3(BJ) against ωB97M-V": {"on_each_member's_sign": {"agree": 2, "disagree": 0}, "on_each_pair's_order": {"agree": 1, "disagree": 0}, "mean_difference": -16.5, "mean_absolute_difference_as_percent_of_the_mean_size": 26.3, "mean_absolute_difference_in_changes_between_members_as_percent_of_their_mean_size": 17.2}, "ωB97M-V in C-PCM against ωB97M-V": {"on_each_member's_sign": {"agree": 2, "disagree": 0}, "on_each_pair's_order": {"agree": 1, "disagree": 0}, "mean_difference": 3.35, "mean_absolute_difference_as_percent_of_the_mean_size": 10.8, "mean_absolute_difference_in_changes_between_members_as_percent_of_their_mean_size": 136.4}}}]}